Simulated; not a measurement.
{"material": "P31c Si₃N₄(10-10) on Pna2₁ MgGeN₂(010)", "family": "junctions of semiconductors and insulators", "design": {"substrate": "MgGeN2", "film": "Si3N4 P31c", "fit": 1}, "method": "One abrupt interface between two stoichiometric slabs in vacuum, at 0 K, with the film strained to the substrate. Indices are on the axes of each space group's standard setting. Each crystal was relaxed beforehand in r²SCAN+rVV10 in VASP. The learned potential PET-MAD ranked its faces and endings, and with D3 chose the arrangement, and but for magnetic metals and some other magnets set the film's thinning and inner displacements and each slab's far face, which DFT holds as they are. r²SCAN+rVV10 in our DFT code (PAW, 480 eV, dipole correction) relaxed up to 6 Å on each side of the interface, and the same atoms of each slab alone, for up to three pairs of endings. The values are those of the pair with the highest work of separation less the cost of its two cuts, which is the potential's less what the bare slabs gain in DFT. Band edges are those of the unstrained bulk crystals in HSE06, plus any spin–orbit shift from r²SCAN in VASP, lined up by the atoms' potentials in each slab's middle, and followed to the interface along any field there.", "check_against_measurements": {"summary": "The valence offsets were compared with published measurements on 103 pairs, whatever face was measured, and the conduction offsets on 40, many of them derived from measured gaps. They were 0.91 and 0.93 eV off (root mean square). Half of the valence offsets were within 0.38 eV, but 19 missed by over 1 eV, and the worst by 3.9 eV. Sorted afterwards, those with a face that is said to be made neutral by a partly filled plane, or with a warning of a field, did no better than predicting no change, and those with a gap of over 6 eV were about 1.2 eV off. The work and the dipole are unchecked. About a fifth of the library was added after this comparison: most of its magnets, ordered alloys and semimetals, every crystal of over 24 atoms, and those with Pr, Nd or a noble gas.", "properties": {"valence offset": {"bar": "missed, with a mean error in a change of 0.92 eV, against a bar of 0.35 and 1.76 for predicting no change", "least_change_taken_as_resolved": "0.95 eV"}, "conduction offset": {"bar": "missed, with a mean error in a change of 0.70 eV, against a bar of 0.35 and 1.42 for predicting no change", "least_change_taken_as_resolved": "0.95 eV"}}}, "warnings": ["Only those faces of Si₃N₄ that have small cells were tried, so it may have one of lower energy.", "Nothing tests how far the two crystals would react in time, or whether this interface could be grown. Other faces, endings or oxygen contents can give very different values."], "caution": "Some of these results are doubtful; see the notes after them.", "substrate": {"formula": "MgGeN2", "space_group": "Pna2_1", "lattice_lengths_A": [5.491, 6.593, 5.162], "face": "(010)", "cells_in_the_ending": 1, "outer_planes_before_relaxing": "MgGeN₂, MgGeN₂ at 1.8 Å", "on_the_relaxed_bare_face": "each element's outermost atom lies at a depth of 0.0 Å for N, 0.2 Å for Mg and 0.4 Å for Ge", "hse06_gap_eV": 4.17, "r2scan_rvv10_gap_without_spin_orbit_coupling_eV": 3.33, "spin_orbit_coupling_included": true, "bare_ionisation_energy_eV": 6.53, "bare_electron_affinity_eV": 2.37}, "film": {"formula": "Si3N4", "space_group": "P31c", "lattice_lengths_A": [7.744, 7.744, 5.614], "face": "(10-10)", "cells_in_the_ending": 1, "outer_planes_before_relaxing": "N₂, Si₂N at 0.5 Å, Si at 1.1 Å, Si at 1.7 Å (the cut goes through a plane of N₄, and leaves it partly filled, with N₂)", "on_the_relaxed_bare_face": "each element's outermost atom lies at a depth of 0.0 Å for N and 0.7 Å for Si", "note": "The lattice lengths are the unstrained crystal's, and the bare levels the strained film's.", "hse06_gap_eV": 6.14, "r2scan_rvv10_gap_without_spin_orbit_coupling_eV": 5.31, "spin_orbit_coupling_included": false, "bare_ionisation_energy_eV": 8.4, "bare_electron_affinity_eV": 2.25}, "fit": "2 cells of Si₃N₄(10-10) on 3 of MgGeN₂(010), with [0001] along [100], in 85.0 Å² and 312 atoms; the film is strained by +0.0% and −2.2% in the plane and +0.7% along its normal", "values": {"valence_offset_eV": 0.8, "conduction_offset_eV": 2.77, "work_of_separation_J_per_m2": 2.59, "shortest_distance_across_A": 1.78, "interface_dipole_eV": 2.66, "alignment": "staggered (type II), with the lower conduction edge in MgGeN₂ and the higher valence edge in Si₃N₄"}, "standard_errors": {}, "definitions": {"valence_offset_eV": "The film's valence edge less the substrate's.", "conduction_offset_eV": "The film's conduction edge less the substrate's.", "work_of_separation_J_per_m2": "The energy to part the interface into two relaxed slabs, with the film still strained.", "shortest_distance_across_A": "The shortest distance between an atom of the substrate and one of the film.", "interface_dipole_eV": "How far joining raises the film's levels against the substrate's, from where a common vacuum level puts them."}, "search": ["the learned potential PET-MAD, with D3's dispersion, relaxed 128 placings of 4 pairs of endings, and has a work of separation of 2.63 J/m² for this one", "MgGeN₂ ends, before relaxing and in one cell of its face, in MgGeN₂, MgGeN₂ at 1.8 Å", "Si₃N₄ ends, before relaxing and in one cell of its face, in N₂, Si₂N at 0.5 Å, Si at 1.1 Å, Si at 1.7 Å (the cut goes through a plane of N₄, and leaves it partly filled, with N₂)"], "other_endings": ["in the same DFT with Si₃N₄ ending in Si, SiN at 0.7 Å, N₄ at 1.2 Å, Si at 1.7 Å (the cut goes through a plane of Si₂, and leaves it partly filled, with Si), which ranks 0.29 J/m² behind: valence offset +0.35 eV, conduction offset +2.33 eV, dipole +0.36 eV and work of separation 2.26 J/m², with a bare ionisation energy of 6.54 eV for Si₃N₄ and Si–N nearest across (its joined cell's furthest atom, of Si, moved 1.21 Å; less sure, for states deep in a bare slab's gap and a rearranged joined cell)", "in the same DFT with MgGeN₂ ending in another arrangement of the same planes and Si₃N₄ ending in Si, SiN at 0.7 Å, N₄ at 1.2 Å, Si at 1.7 Å (the cut goes through a plane of Si₂, and leaves it partly filled, with Si), which ranks 0.52 J/m² behind: valence offset +1.14 eV, conduction offset +3.12 eV, dipole +1.18 eV and work of separation 2.13 J/m², with a bare ionisation energy of 6.50 eV for MgGeN₂, a bare ionisation energy of 6.54 eV for Si₃N₄ and Si–N nearest across (its joined cell's furthest atom, of Si, moved 1.14 Å; less sure, for states deep in a bare slab's gap)"], "bonding": "shortest distance across 1.78 Å (Si–N, the film's atom first); contacts within 1.17 times their covalent radii and 0.7 Å of both atoms' shortest: Si–N 5.9 per nm² at 1.78–1.95 Å, N–Ge 3.5 per nm² at 1.80–1.83 Å, N–Mg 3.5 per nm² at 1.87–2.01 Å, Si–Mg 1.2 per nm² at 2.50 Å", "structure": {"cell_A": [[0.0, 5.491, 0.0], [-15.485, 0.0, 0.0], [0.0, 0.0, 53.76]], "symbols": "N Ge Mg N N Mg Ge N N Ge Mg N N Mg Ge N N Ge Mg N N Mg Ge N N Ge Mg N N Mg Ge N N Ge Mg N N Mg Ge N N Ge Mg N N Mg Ge N N Ge Mg N N Mg Ge N N Ge Mg N N Mg Ge N N Ge Mg N N Mg Ge N N Ge Mg N N Mg Ge N N Ge Mg N N Mg Ge N N Ge Mg N N Mg Ge N N Ge Mg N N Mg Ge N N Ge Mg N N Mg Ge N N Ge Mg N N Mg Ge N N Ge Mg N N Mg Ge N N Ge Mg N N Mg Ge N N Ge Mg N N Mg Ge N N N N Si Si Si Si N N N N N Si Si Si Si N N N N N Si Si Si Si N N N N N N Si Si Si Si N N N N N Si Si Si Si N N N N N Si Si Si Si N N N N N N Si Si Si Si N N N N N Si Si Si Si N N N N N Si Si Si Si N N N N N N Si Si Si Si N N N N N Si Si Si Si N N N N N Si Si Si Si N N N N N N Si Si Si Si N N N N N Si Si Si Si N N N N N Si Si Si Si N N N N N N Si Si Si Si N N N N N Si Si Si Si N N N N N Si Si Si Si N N N", "substrate_atoms": 144, "positions_from_the_learned_potential_A": [[-7.24, 2.25, 7.08], [-7.86, 0.68, 7.51], [-5.24, 2.25, 7.23], [-9.62, 0.36, 7.35], [-7.04, 5.14, 8.76], [-7.75, 3.25, 8.8], [-5.18, 5.09, 8.86], [-9.85, 3.3, 8.97], [-9.84, 0.56, 10.39], [-5.21, 2.35, 10.5], [-7.74, 0.47, 10.56], [-7.06, 2.43, 10.62], [-9.64, 3.08, 12.04], [-5.16, 5.02, 12.14], [-7.78, 3.15, 12.16], [-7.25, 4.94, 12.27], [-7.25, 2.2, 13.68], [-7.78, 0.4, 13.8], [-5.16, 2.28, 13.81], [-9.64, 0.33, 13.92], [-7.06, 5.16, 15.33], [-7.74, 3.21, 15.44], [-5.2, 5.09, 15.46], [-9.84, 3.3, 15.57], [-9.84, 0.55, 16.98], [-5.2, 2.34, 17.09], [-7.74, 0.47, 17.11], [-7.06, 2.42, 17.21], [-9.64, 3.08, 18.63], [-5.16, 5.02, 18.73], [-7.78, 3.15, 18.75], [-7.25, 4.94, 18.87], [-7.25, 2.2, 20.27], [-7.78, 0.4, 20.39], [-5.16, 2.28, 20.41], [-9.65, 0.31, 20.57], [-7.07, 5.21, 21.95], [-7.78, 3.26, 21.99], [-5.21, 5.11, 21.96], [-9.9, 3.29, 22.34], [-9.83, 0.53, 23.7], [-5.17, 2.38, 23.49], [-7.64, 0.55, 23.82], [-7.01, 2.51, 23.69], [-9.41, 3.11, 25.55], [-4.65, 5.14, 25.17], [-7.35, 3.37, 25.27], [-6.83, 5.06, 25.54], [-2.08, 2.25, 7.08], [-2.7, 0.68, 7.51], [-0.08, 2.25, 7.23], [-4.45, 0.36, 7.35], [-1.88, 5.14, 8.76], [-2.59, 3.25, 8.8], [-0.02, 5.09, 8.86], [-4.69, 3.3, 8.97], [-4.67, 0.56, 10.39], [-0.05, 2.35, 10.5], [-2.58, 0.47, 10.56], [-1.9, 2.43, 10.62], [-4.48, 3.08, 12.04], [-0.0, 5.02, 12.14], [-2.62, 3.15, 12.16], [-2.09, 4.94, 12.27], [-2.09, 2.2, 13.68], [-2.62, 0.4, 13.8], [-0.0, 2.28, 13.81], [-4.48, 0.33, 13.92], [-1.9, 5.16, 15.33], [-2.58, 3.21, 15.44], [-0.04, 5.09, 15.46], [-4.67, 3.3, 15.57], [-4.67, 0.55, 16.98], [-0.04, 2.34, 17.09], [-2.58, 0.47, 17.11], [-1.9, 2.42, 17.21], [-4.48, 3.08, 18.63], [-0.0, 5.02, 18.73], [-2.62, 3.15, 18.75], [-2.09, 4.94, 18.87], [-2.09, 2.2, 20.27], [-2.62, 0.4, 20.39], [-0.0, 2.28, 20.41], [-4.47, 0.36, 20.45], [-1.87, 5.15, 21.9], [-2.63, 3.26, 21.94], [-0.03, 5.04, 22.02], [-4.68, 3.35, 21.99], [-4.58, 0.63, 23.37], [-0.06, 2.27, 23.67], [-2.55, 0.58, 23.6], [-1.86, 2.5, 23.65], [-4.41, 3.26, 24.82], [-0.4, 4.84, 25.26], [-2.7, 3.11, 25.16], [-2.35, 4.73, 25.96], [-12.4, 2.25, 7.08], [-13.03, 0.68, 7.51], [-10.4, 2.25, 7.23], [-14.78, 0.36, 7.35], [-12.2, 5.14, 8.76], [-12.92, 3.25, 8.8], [-10.34, 5.09, 8.86], [-15.01, 3.3, 8.97], [-15.0, 0.56, 10.39], [-10.37, 2.35, 10.5], [-12.9, 0.47, 10.56], [-12.23, 2.43, 10.62], [-14.8, 3.08, 12.04], [-10.32, 5.02, 12.14], [-12.94, 3.15, 12.16], [-12.42, 4.94, 12.27], [-12.42, 2.2, 13.68], [-12.94, 0.4, 13.8], [-10.32, 2.28, 13.81], [-14.8, 0.33, 13.92], [-12.22, 5.16, 15.33], [-12.9, 3.21, 15.44], [-10.36, 5.09, 15.46], [-15.0, 3.3, 15.57], [-15.0, 0.55, 16.98], [-10.36, 2.34, 17.09], [-12.9, 0.47, 17.11], [-12.22, 2.42, 17.21], [-14.8, 3.08, 18.63], [-10.32, 5.02, 18.73], [-12.94, 3.15, 18.75], [-12.42, 4.94, 18.87], [-12.42, 2.2, 20.27], [-12.94, 0.4, 20.39], [-10.32, 2.28, 20.41], [-14.79, 0.32, 20.52], [-12.24, 5.19, 21.99], [-12.81, 3.18, 22.09], [-10.37, 5.11, 22.13], [-14.91, 3.27, 22.23], [-15.11, 0.46, 23.59], [-10.35, 2.31, 23.89], [-13.01, 0.4, 23.82], [-12.25, 2.39, 23.98], [-15.05, 2.96, 25.41], [-10.49, 4.94, 25.34], [-13.14, 3.05, 25.49], [-12.62, 4.8, 25.72], [-6.1, 0.4, 46.11], [-3.83, 3.94, 46.68], [-8.79, 4.63, 46.51], [-10.07, 3.79, 46.0], [-4.74, 4.94, 45.8], [-7.51, 4.86, 45.5], [-6.48, 1.73, 44.82], [-7.27, 3.29, 44.59], [-7.66, 0.6, 44.27], [-10.06, 2.96, 44.44], [-4.5, 4.65, 44.13], [-5.0, 1.83, 43.9], [-3.87, 3.12, 43.66], [-8.63, 3.1, 43.4], [-4.83, 0.38, 42.98], [-7.81, 0.36, 42.63], [-8.88, 4.54, 42.41], [-8.41, 1.9, 42.12], [-6.21, 0.05, 42.02], [-3.52, 3.32, 41.97], [-3.54, 0.58, 41.87], [-2.59, 4.7, 41.5], [-3.64, 2.0, 40.91], [-8.44, 2.01, 40.38], [-5.97, 0.38, 40.35], [-5.16, 1.88, 40.1], [-7.6, 0.61, 39.82], [-2.32, 4.75, 39.78], [-2.32, 2.01, 39.79], [-7.6, 3.36, 39.75], [-5.16, 4.63, 39.48], [-5.97, 3.12, 39.22], [-8.44, 4.76, 39.19], [-3.64, 4.75, 38.66], [-2.62, 2.0, 38.08], [-3.56, 3.36, 37.65], [-3.53, 0.61, 37.63], [-6.18, 2.79, 37.53], [-8.37, 4.63, 37.46], [-8.91, 1.89, 37.15], [-7.74, 3.13, 36.87], [-4.84, 3.12, 36.5], [-8.71, 0.38, 36.31], [-3.87, 0.38, 35.94], [-5.03, 4.63, 35.66], [-4.5, 1.89, 35.35], [-2.31, 0.05, 35.28], [-7.4, 3.36, 35.19], [-7.43, 0.61, 35.16], [-6.49, 4.75, 34.74], [-7.51, 2.0, 34.15], [-4.57, 2.01, 33.62], [-9.84, 0.38, 33.6], [-9.03, 1.88, 33.34], [-3.73, 0.61, 33.06], [-6.19, 4.75, 33.03], [-6.19, 2.01, 33.03], [-3.73, 3.36, 33.0], [-9.03, 4.63, 32.72], [-9.84, 3.12, 32.46], [-4.57, 4.76, 32.44], [-7.5, 4.76, 31.92], [-6.44, 2.01, 31.32], [-7.41, 3.36, 30.92], [-7.38, 0.64, 30.91], [-10.06, 2.84, 30.8], [-4.55, 4.6, 30.69], [-4.99, 1.86, 30.38], [-3.86, 3.13, 30.04], [-8.7, 3.14, 29.8], [-4.79, 0.35, 29.51], [-7.73, 0.46, 29.24], [-8.8, 4.65, 28.96], [-8.54, 1.89, 28.68], [-6.23, 0.2, 28.47], [-3.55, 3.27, 28.31], [-3.35, 0.49, 28.56], [-2.56, 4.64, 27.78], [-3.49, 1.75, 27.42], [-8.83, 1.96, 26.92], [-6.23, 0.7, 26.8], [-4.69, 1.15, 26.42], [-7.23, 2.04, 26.49], [-10.03, 0.72, 26.84], [-13.84, 0.4, 46.11], [-11.58, 3.94, 46.68], [-1.04, 4.63, 46.51], [-2.32, 3.79, 46.0], [-12.49, 4.94, 45.8], [-15.26, 4.86, 45.5], [-14.22, 1.73, 44.82], [-15.01, 3.29, 44.59], [-15.4, 0.6, 44.27], [-2.32, 2.96, 44.44], [-12.24, 4.65, 44.13], [-12.75, 1.83, 43.9], [-11.61, 3.12, 43.66], [-0.89, 3.1, 43.4], [-12.57, 0.38, 42.98], [-0.07, 0.36, 42.63], [-1.14, 4.54, 42.41], [-0.67, 1.9, 42.12], [-13.95, 0.05, 42.02], [-11.26, 3.32, 41.97], [-11.28, 0.58, 41.87], [-10.34, 4.7, 41.5], [-11.38, 2.0, 40.91], [-0.7, 2.01, 40.38], [-13.72, 0.38, 40.35], [-12.9, 1.88, 40.1], [-15.35, 0.61, 39.82], [-10.06, 4.75, 39.78], [-10.06, 2.01, 39.79], [-15.35, 3.36, 39.75], [-12.9, 4.63, 39.48], [-13.72, 3.12, 39.22], [-0.7, 4.76, 39.19], [-11.38, 4.75, 38.66], [-10.36, 2.0, 38.08], [-11.3, 3.36, 37.65], [-11.27, 0.61, 37.63], [-13.92, 2.79, 37.53], [-0.62, 4.63, 37.46], [-1.16, 1.89, 37.15], [-0.0, 3.13, 36.87], [-12.58, 3.12, 36.5], [-0.96, 0.38, 36.31], [-11.61, 0.38, 35.94], [-12.77, 4.63, 35.66], [-12.24, 1.89, 35.35], [-10.05, 0.05, 35.28], [-15.14, 3.36, 35.19], [-15.17, 0.61, 35.16], [-14.23, 4.75, 34.74], [-15.25, 2.0, 34.15], [-12.31, 2.01, 33.62], [-2.1, 0.38, 33.6], [-1.29, 1.88, 33.34], [-11.48, 0.61, 33.06], [-13.93, 4.75, 33.03], [-13.93, 2.01, 33.03], [-11.47, 3.36, 33.0], [-1.29, 4.63, 32.72], [-2.1, 3.12, 32.46], [-12.31, 4.76, 32.44], [-15.25, 4.77, 31.89], [-14.28, 2.02, 31.33], [-15.2, 3.37, 30.92], [-15.1, 0.58, 30.8], [-2.29, 2.83, 30.73], [-12.27, 4.59, 30.77], [-12.82, 1.95, 30.44], [-11.61, 3.14, 30.13], [-0.92, 3.13, 29.69], [-12.66, 0.39, 29.75], [-15.39, 0.33, 29.03], [-1.07, 4.56, 28.73], [-0.36, 1.94, 28.56], [-13.77, 5.37, 28.57], [-11.11, 3.44, 28.38], [-11.25, 0.71, 28.91], [-10.27, 5.01, 28.24], [-11.3, 1.87, 27.67], [-0.41, 1.93, 26.79], [-13.52, 0.28, 26.89], [-12.73, 1.85, 26.8], [-15.11, 0.5, 26.52], [-2.07, 1.97, 26.45]], "relaxed_positions_A": [[-7.24, 2.25, 7.08], [-7.86, 0.68, 7.51], [-5.24, 2.25, 7.23], [-9.62, 0.36, 7.35], [-7.04, 5.14, 8.76], [-7.75, 3.25, 8.8], [-5.18, 5.09, 8.86], [-9.85, 3.3, 8.97], [-9.84, 0.56, 10.39], [-5.21, 2.35, 10.5], [-7.74, 0.47, 10.56], [-7.06, 2.43, 10.62], [-9.64, 3.08, 12.04], [-5.16, 5.02, 12.14], [-7.78, 3.15, 12.16], [-7.25, 4.94, 12.27], [-7.25, 2.2, 13.68], [-7.78, 0.4, 13.8], [-5.16, 2.28, 13.81], [-9.64, 0.33, 13.92], [-7.06, 5.16, 15.33], [-7.74, 3.21, 15.44], [-5.2, 5.09, 15.46], [-9.84, 3.3, 15.57], [-9.84, 0.55, 16.98], [-5.2, 2.34, 17.09], [-7.74, 0.47, 17.11], [-7.06, 2.42, 17.21], [-9.64, 3.08, 18.63], [-5.16, 5.02, 18.73], [-7.78, 3.15, 18.75], [-7.25, 4.94, 18.87], [-7.25, 2.2, 20.27], [-7.78, 0.4, 20.39], [-5.16, 2.28, 20.41], [-9.65, 0.3, 20.56], [-7.07, 5.22, 21.95], [-7.78, 3.27, 22.01], [-5.2, 5.12, 21.97], [-9.9, 3.29, 22.34], [-9.82, 0.53, 23.7], [-5.16, 2.39, 23.49], [-7.63, 0.55, 23.84], [-7.01, 2.52, 23.7], [-9.41, 3.09, 25.56], [-4.64, 5.16, 25.18], [-7.33, 3.36, 25.29], [-6.82, 5.06, 25.56], [-2.08, 2.25, 7.08], [-2.7, 0.68, 7.51], [-0.08, 2.25, 7.23], [-4.45, 0.36, 7.35], [-1.88, 5.14, 8.76], [-2.59, 3.25, 8.8], [-0.02, 5.09, 8.86], [-4.69, 3.3, 8.97], [-4.67, 0.56, 10.39], [-0.05, 2.35, 10.5], [-2.58, 0.47, 10.56], [-1.9, 2.43, 10.62], [-4.48, 3.08, 12.04], [-0.0, 5.02, 12.14], [-2.62, 3.15, 12.16], [-2.09, 4.94, 12.27], [-2.09, 2.2, 13.68], [-2.62, 0.4, 13.8], [-0.0, 2.28, 13.81], [-4.48, 0.33, 13.92], [-1.9, 5.16, 15.33], [-2.58, 3.21, 15.44], [-0.04, 5.09, 15.46], [-4.67, 3.3, 15.57], [-4.67, 0.55, 16.98], [-0.04, 2.34, 17.09], [-2.58, 0.47, 17.11], [-1.9, 2.42, 17.21], [-4.48, 3.08, 18.63], [-0.0, 5.02, 18.73], [-2.62, 3.15, 18.75], [-2.09, 4.94, 18.87], [-2.09, 2.2, 20.27], [-2.62, 0.4, 20.39], [-0.0, 2.28, 20.41], [-4.47, 0.36, 20.44], [-1.87, 5.15, 21.9], [-2.64, 3.26, 21.96], [-0.02, 5.04, 22.02], [-4.68, 3.36, 21.98], [-4.57, 0.65, 23.36], [-0.06, 2.27, 23.69], [-2.55, 0.58, 23.59], [-1.86, 2.51, 23.66], [-4.4, 3.3, 24.79], [-0.41, 4.83, 25.29], [-2.7, 3.1, 25.2], [-2.35, 4.71, 26.02], [-12.4, 2.25, 7.08], [-13.03, 0.68, 7.51], [-10.4, 2.25, 7.23], [-14.78, 0.36, 7.35], [-12.2, 5.14, 8.76], [-12.92, 3.25, 8.8], [-10.34, 5.09, 8.86], [-15.01, 3.3, 8.97], [-15.0, 0.56, 10.39], [-10.37, 2.35, 10.5], [-12.9, 0.47, 10.56], [-12.23, 2.43, 10.62], [-14.8, 3.08, 12.04], [-10.32, 5.02, 12.14], [-12.94, 3.15, 12.16], [-12.42, 4.94, 12.27], [-12.42, 2.2, 13.68], [-12.94, 0.4, 13.8], [-10.32, 2.28, 13.81], [-14.8, 0.33, 13.92], [-12.22, 5.16, 15.33], [-12.9, 3.21, 15.44], [-10.36, 5.09, 15.46], [-15.0, 3.3, 15.57], [-15.0, 0.55, 16.98], [-10.36, 2.34, 17.09], [-12.9, 0.47, 17.11], [-12.22, 2.42, 17.21], [-14.8, 3.08, 18.63], [-10.32, 5.02, 18.73], [-12.94, 3.15, 18.75], [-12.42, 4.94, 18.87], [-12.42, 2.2, 20.27], [-12.94, 0.4, 20.39], [-10.32, 2.28, 20.41], [-14.79, 0.31, 20.51], [-12.24, 5.2, 21.99], [-12.81, 3.18, 22.11], [-10.37, 5.12, 22.14], [-14.9, 3.26, 22.23], [-15.11, 0.46, 23.59], [-10.34, 2.32, 23.92], [-13.01, 0.4, 23.85], [-12.25, 2.39, 23.99], [-15.04, 2.96, 25.42], [-10.48, 4.94, 25.36], [-13.13, 3.05, 25.51], [-12.61, 4.8, 25.73], [-6.09, 0.38, 46.15], [-3.83, 3.92, 46.73], [-8.78, 4.61, 46.55], [-10.06, 3.77, 46.04], [-4.74, 4.92, 45.84], [-7.51, 4.84, 45.54], [-6.47, 1.71, 44.87], [-7.26, 3.27, 44.63], [-7.65, 0.58, 44.31], [-10.05, 2.94, 44.49], [-4.5, 4.63, 44.17], [-5.0, 1.81, 43.94], [-3.86, 3.1, 43.7], [-8.62, 3.08, 43.44], [-4.82, 0.36, 43.02], [-7.8, 0.34, 42.67], [-8.88, 4.52, 42.45], [-8.4, 1.88, 42.16], [-6.2, 0.03, 42.06], [-3.51, 3.3, 42.01], [-3.54, 0.56, 41.91], [-2.59, 4.68, 41.54], [-3.63, 1.98, 40.95], [-8.43, 1.99, 40.42], [-5.97, 0.36, 40.39], [-5.15, 1.86, 40.14], [-7.6, 0.59, 39.86], [-2.31, 4.73, 39.83], [-2.31, 1.99, 39.83], [-7.6, 3.34, 39.8], [-5.15, 4.61, 39.52], [-5.97, 3.1, 39.26], [-8.43, 4.74, 39.23], [-3.63, 4.73, 38.7], [-2.61, 1.98, 38.12], [-3.55, 3.34, 37.69], [-3.52, 0.59, 37.67], [-6.17, 2.77, 37.58], [-8.36, 4.61, 37.51], [-8.9, 1.87, 37.19], [-7.74, 3.11, 36.92], [-4.83, 3.1, 36.54], [-8.7, 0.36, 36.36], [-3.86, 0.36, 35.98], [-5.03, 4.61, 35.7], [-4.49, 1.87, 35.39], [-2.3, 0.03, 35.32], [-7.4, 3.34, 35.23], [-7.42, 0.59, 35.2], [-6.48, 4.73, 34.78], [-7.5, 1.98, 34.19], [-4.56, 1.99, 33.66], [-9.84, 0.36, 33.64], [-9.02, 1.86, 33.38], [-3.73, 0.59, 33.1], [-6.18, 4.73, 33.07], [-6.18, 1.99, 33.07], [-3.73, 3.34, 33.04], [-9.02, 4.61, 32.76], [-9.84, 3.1, 32.5], [-4.56, 4.74, 32.48], [-7.5, 4.74, 31.96], [-6.43, 2.0, 31.36], [-7.41, 3.34, 30.95], [-7.38, 0.62, 30.94], [-10.06, 2.83, 30.83], [-4.55, 4.58, 30.72], [-4.99, 1.84, 30.41], [-3.85, 3.1, 30.08], [-8.69, 3.12, 29.83], [-4.79, 0.33, 29.55], [-7.71, 0.44, 29.28], [-8.79, 4.63, 28.98], [-8.52, 1.88, 28.7], [-6.22, 0.18, 28.49], [-3.54, 3.24, 28.35], [-3.36, 0.47, 28.59], [-2.56, 4.62, 27.83], [-3.48, 1.73, 27.45], [-8.83, 1.95, 26.96], [-6.2, 0.7, 26.83], [-4.68, 1.17, 26.42], [-7.24, 2.03, 26.5], [-10.02, 0.7, 26.87], [-13.84, 0.38, 46.15], [-11.57, 3.92, 46.73], [-1.04, 4.61, 46.55], [-2.32, 3.77, 46.04], [-12.48, 4.92, 45.84], [-15.25, 4.84, 45.54], [-14.22, 1.71, 44.87], [-15.0, 3.27, 44.63], [-15.39, 0.58, 44.31], [-2.31, 2.94, 44.49], [-12.24, 4.63, 44.17], [-12.74, 1.81, 43.94], [-11.61, 3.1, 43.7], [-0.88, 3.08, 43.44], [-12.56, 0.36, 43.02], [-0.06, 0.34, 42.67], [-1.13, 4.52, 42.45], [-0.66, 1.88, 42.16], [-13.94, 0.03, 42.06], [-11.26, 3.3, 42.01], [-11.28, 0.56, 41.91], [-10.33, 4.68, 41.54], [-11.37, 1.98, 40.95], [-0.69, 1.99, 40.42], [-13.71, 0.36, 40.39], [-12.89, 1.86, 40.14], [-15.34, 0.59, 39.86], [-10.06, 4.73, 39.83], [-10.05, 1.99, 39.83], [-15.34, 3.34, 39.8], [-12.89, 4.61, 39.52], [-13.71, 3.1, 39.26], [-0.69, 4.74, 39.23], [-11.37, 4.73, 38.7], [-10.35, 1.98, 38.12], [-11.3, 3.34, 37.69], [-11.26, 0.59, 37.67], [-13.92, 2.77, 37.58], [-0.62, 4.61, 37.51], [-1.16, 1.87, 37.19], [0.01, 3.11, 36.92], [-12.57, 3.1, 36.54], [-0.96, 0.36, 36.36], [-11.61, 0.36, 35.98], [-12.77, 4.61, 35.7], [-12.23, 1.87, 35.39], [-10.04, 0.03, 35.32], [-15.14, 3.34, 35.23], [-15.17, 0.59, 35.2], [-14.23, 4.73, 34.78], [-15.24, 1.98, 34.19], [-12.3, 1.99, 33.66], [-2.1, 0.36, 33.64], [-1.28, 1.86, 33.38], [-11.47, 0.59, 33.1], [-13.93, 4.73, 33.07], [-13.93, 1.99, 33.07], [-11.47, 3.34, 33.04], [-1.28, 4.61, 32.76], [-2.09, 3.1, 32.5], [-12.3, 4.74, 32.48], [-15.25, 4.74, 31.94], [-14.27, 2.01, 31.37], [-15.2, 3.35, 30.95], [-15.08, 0.56, 30.84], [-2.28, 2.82, 30.77], [-12.27, 4.58, 30.8], [-12.81, 1.93, 30.47], [-11.61, 3.12, 30.17], [-0.92, 3.11, 29.72], [-12.67, 0.37, 29.78], [-15.39, 0.31, 29.09], [-1.06, 4.55, 28.77], [-0.36, 1.92, 28.58], [-13.78, 5.38, 28.58], [-11.1, 3.43, 28.41], [-11.26, 0.69, 28.92], [-10.27, 5.0, 28.27], [-11.3, 1.86, 27.69], [-0.41, 1.92, 26.82], [-13.52, 0.29, 26.91], [-12.71, 1.84, 26.81], [-15.09, 0.52, 26.49], [-2.07, 1.95, 26.47]], "largest_force_eV_per_A": 0.062}, "notes_on_the_results": {"warnings": ["Si₃N₄'s bare levels, and so the dipole, are those of its partly filled plane, and may be far from a real surface's. So may the line-up, where the crystals hardly bond.", "The joined cell has rearranged, moving an atom of N in Si₃N₄ by 1.5 Å, and another search could end elsewhere.", "Alone, the slab of Si₃N₄ has rearranged, moving an atom of N by 1.2 Å. Its bare levels are that slab's, and the work is measured against it."]}, "run_times": ["structure search with the learned potential PET-MAD and D3 (312 atoms): 2,026 s on 16 vCPUs (AMD EPYC).", "r²SCAN+rVV10 potentials and edges of a bulk crystal in our DFT code, 2 runs (16 to 28 atoms): 8 to 9 s each on 16 vCPUs (AMD EPYC).", "HSE06 band edges of a bulk crystal in our DFT code, 2 runs (16 to 28 atoms): 12 to 14 s each on 16 vCPUs (AMD EPYC).", "r²SCAN+rVV10 relaxation of a slab in our DFT code, 7 runs (144 to 312 atoms): 121 to 2,035 s each on 16 vCPUs (AMD EPYC, Intel Xeon).", "r²SCAN+rVV10 single point of a slab in our DFT code, 7 runs (144 to 312 atoms): 54 to 642 s each on 16 vCPUs (AMD EPYC, Intel Xeon)."]}